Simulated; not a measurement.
{"series": "Pairs of N on a site of C with a defect on a site of Si in 4H-SiC, at the charge +2", "what_changes": "the partner", "about": "These values are gathered from the members' own records, and the series may have further members that aren't given here. A pair of members is compared in the methods that have both. The methods disagree on it if two put it in opposite orders, each by more than any stated margin, and it's otherwise too close to tell if one is within that margin. Signs are counted likewise. A percentage is null where the mean size is within the margin. Agreement between methods doesn't show that they're right.", "quantities": [{"quantity": "the relaxation volume with the Fermi level tied to the conduction band's edge, in Å³", "methods_and_checks": ["Plane-wave PAW DFT, from supercells' stresses, with each method on its own lattice. Against measurements, and as a share of their mean size, HSE06 missed the volumes of 12 dopants in Si, Ge, GaAs and diamond by 20% on average, the pressure shifts of 16 levels in Si, Ge, GaAs and InP by 19%, and the traceless dipoles of 6 defects in Si and diamond by 26%, with every clear sign right. Most of those levels' shifts are largely the band's own. No other host was checked, and so no oxide or nitride."], "members": [{"member": "As on a site of Si", "note": "In the search this pair lay above its separated parts at every Fermi level, so it isn't bound, and would last only while they can't move.", "HSE06": 0.4, "DD-r²SCAN": 0.6, "r²SCAN": 0.8}, {"member": "P on a site of Si", "note": "In the search this pair lay above its separated parts at every Fermi level, so it isn't bound, and would last only while they can't move.", "HSE06": -4.1, "DD-r²SCAN": -3.9, "r²SCAN": -3.8}], "agreement": {"margin": 0.7, "all methods": {"on_each_member's_sign": {"agree": 1, "disagree": 0, "too_close_to_tell": 1}, "on_each_pair's_order": {"agree": 1, "disagree": 0}}, "DD-r²SCAN against HSE06": {"on_each_member's_sign": {"agree": 1, "disagree": 0, "too_close_to_tell": 1}, "on_each_pair's_order": {"agree": 1, "disagree": 0}, "mean_difference": 0.2, "mean_absolute_difference_as_percent_of_the_mean_size": 8.9, "mean_absolute_difference_in_changes_between_members_as_percent_of_their_mean_size": 0.0}, "r²SCAN against HSE06": {"on_each_member's_sign": {"agree": 1, "disagree": 0, "too_close_to_tell": 1}, "on_each_pair's_order": {"agree": 1, "disagree": 0}, "mean_difference": 0.35, "mean_absolute_difference_as_percent_of_the_mean_size": 15.6, "mean_absolute_difference_in_changes_between_members_as_percent_of_their_mean_size": 2.2}}}]}